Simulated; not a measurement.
{"series": "Single impacts of Ar at 50 eV on Si(100)-(2×1), with one Br on each dimer atom, along the normal", "what_changes": "the aim", "about": "These values are gathered from the members' own records, and the series may have further members that aren't given here. A pair of members is compared in the methods that have both. The methods disagree on it if two put it in opposite orders, each by more than any stated margin, and it's otherwise too close to tell if one is within that margin. Signs are counted likewise. A percentage is null where the mean size is within the margin. Agreement between methods doesn't show that they're right.", "quantities": [{"quantity": "the share of its energy that the projectile takes away, in %", "methods_and_checks": ["Each value is from one trajectory of a neutral atom into a slab at rest, by Born–Oppenheimer dynamics in VASP in the functional that is named. It hasn't been checked against measurements. The periodic cells are small, which can change what leaves and the damage. Such cells were tested against much larger ones with Ar, on a learned potential. Where either cell lost an atom off its top, both lost as many in about 70%. The counts of broken bonds differed by 28% of their mean. Bonds are judged by distance."], "members": [{"member": "a point 0.1 Å from the highest Si atom", "note": "It's left out, since recoils collided across the periodic cell's side. Its own record lists a doubt."}, {"member": "a point 0.1 Å from the highest atom, which is Br", "note": "In r²SCAN: The Ar is reflected, and keeps 8.21 eV (16.4% of its energy). Nothing else leaves within 607 fs. Once relaxed, atoms of the slab that have moved by over 1 Å: 6 Si and 2 Br (the deepest began 5.3 Å beneath the host's top), of which 5 took a like atom's place. The furthest move is 6.43 Å. Bonds between its remaining atoms that are broken: 15 Si–Si and 1 Si–Br. New ones: 14 Si–Si and 2 Si–Br (2.29 to 2.48 Å).", "r²SCAN": 16.4}, {"member": "a point 0.1 Å from the middle of the widest gap between the top atoms", "note": "In r²SCAN: The Ar hasn't left by the end, when it's 3.3 Å beneath the host's top, with 0.0 eV of kinetic energy. Knocked out through the back: Si. The impact reaches the slab's back, so the slab wasn't relaxed. Its own record lists a doubt.", "r²SCAN": 0.0}, {"member": "point 1 of an evenly scattered sequence", "note": "In r²SCAN: The Ar is reflected, and keeps 1.61 eV (3.2% of its energy). Knocked off the top: Br. Once relaxed, atoms of the slab that have moved by over 1 Å: 1 Br (it began 2.1 Å above the host's top). The furthest move is 6.00 Å. Bonds between its remaining atoms that are broken: 1 Si–Br. New ones: 1 Si–Br (2.52 Å).", "r²SCAN": 3.2}, {"member": "point 2 of an evenly scattered sequence", "note": "In r²SCAN: The Ar hasn't left by the end, when it's 3.2 Å beneath the host's top, with 0.0 eV of kinetic energy. Knocked out through the back: Si. The impact reaches the slab's back, so the slab wasn't relaxed. Its own record lists a doubt.", "r²SCAN": 0.0}]}, {"quantity": "the projectile's greatest depth beneath the host's highest atom, in Å", "methods_and_checks": ["Each value is from one trajectory of a neutral atom into a slab at rest, by Born–Oppenheimer dynamics in VASP in the functional that is named. It hasn't been checked against measurements."], "members": [{"member": "a point 0.1 Å from the highest Si atom", "note": "Its own record lists a doubt.", "r²SCAN": -2.43}, {"member": "a point 0.1 Å from the highest atom, which is Br", "r²SCAN": -3.27}, {"member": "a point 0.1 Å from the middle of the widest gap between the top atoms", "note": "Its own record lists a doubt.", "r²SCAN": 3.99}, {"member": "point 1 of an evenly scattered sequence", "r²SCAN": -0.45}, {"member": "point 2 of an evenly scattered sequence", "note": "Its own record lists a doubt.", "r²SCAN": 4.11}]}, {"quantity": "the greatest kinetic energy of any of the slab's atoms, in eV", "methods_and_checks": ["Each value is from one trajectory of a neutral atom into a slab at rest, by Born–Oppenheimer dynamics in VASP in the functional that is named. It hasn't been checked against measurements."], "members": [{"member": "a point 0.1 Å from the highest Si atom", "note": "Its own record lists a doubt.", "r²SCAN": 24.24}, {"member": "a point 0.1 Å from the highest atom, which is Br", "r²SCAN": 33.93}, {"member": "a point 0.1 Å from the middle of the widest gap between the top atoms", "note": "Its own record lists a doubt.", "r²SCAN": 36.71}, {"member": "point 1 of an evenly scattered sequence", "r²SCAN": 18.78}, {"member": "point 2 of an evenly scattered sequence", "note": "Its own record lists a doubt.", "r²SCAN": 36.03}]}, {"quantity": "the potential energy at the step with the greatest force on the projectile, in eV", "methods_and_checks": ["Single points in VASP on structures from one r²SCAN trajectory for each member, counted from the slab at rest and the projectile far away. All the methods share those structures, and what an impact leaves is partly chance, so their agreement doesn't make a jump between members a trend. No such energy has been checked against a measurement."], "members": [{"member": "a point 0.1 Å from the highest Si atom", "note": "Its own record lists a doubt.", "r²SCAN": 25.8, "r²SCAN+rVV10": 25.64, "PBEsol": 24.55, "RPBE": 25.92}, {"member": "a point 0.1 Å from the highest atom, which is Br", "r²SCAN": 34.94, "r²SCAN+rVV10": 34.82, "PBEsol": 33.77, "RPBE": 35.04}, {"member": "a point 0.1 Å from the middle of the widest gap between the top atoms", "note": "Its own record lists a doubt.", "r²SCAN": 24.66, "r²SCAN+rVV10": 24.48, "PBEsol": 23.64, "RPBE": 25.25}, {"member": "point 1 of an evenly scattered sequence", "r²SCAN": 22.55, "r²SCAN+rVV10": 22.38, "PBEsol": 21.35, "RPBE": 22.67}, {"member": "point 2 of an evenly scattered sequence", "note": "Its own record lists a doubt.", "r²SCAN": 24.43, "r²SCAN+rVV10": 24.25, "PBEsol": 23.41, "RPBE": 25.03}], "agreement": {"margin": 0.2, "all methods": {"on_each_member's_sign": {"agree": 5, "disagree": 0}, "on_each_pair's_order": {"agree": 10, "disagree": 0}}, "r²SCAN+rVV10 against r²SCAN": {"on_each_member's_sign": {"agree": 5, "disagree": 0}, "on_each_pair's_order": {"agree": 10, "disagree": 0}, "mean_difference": -0.162, "mean_absolute_difference_as_percent_of_the_mean_size": 0.6, "mean_absolute_difference_in_changes_between_members_as_percent_of_their_mean_size": 0.5}, "PBEsol against r²SCAN": {"on_each_member's_sign": {"agree": 5, "disagree": 0}, "on_each_pair's_order": {"agree": 10, "disagree": 0}, "mean_difference": -1.13, "mean_absolute_difference_as_percent_of_the_mean_size": 4.3, "mean_absolute_difference_in_changes_between_members_as_percent_of_their_mean_size": 2.4}, "RPBE against r²SCAN": {"on_each_member's_sign": {"agree": 5, "disagree": 0}, "on_each_pair's_order": {"agree": 10, "disagree": 0}, "mean_difference": 0.306, "mean_absolute_difference_as_percent_of_the_mean_size": 1.2, "mean_absolute_difference_in_changes_between_members_as_percent_of_their_mean_size": 5.6}}}, {"quantity": "the lasting energy of the relaxed slab and of all that left it, in eV", "methods_and_checks": ["Single points in VASP on structures from one r²SCAN trajectory for each member, counted from the slab at rest and the projectile far away. All the methods share those structures, and what an impact leaves is partly chance, so their agreement doesn't make a jump between members a trend. No such energy has been checked against a measurement. The periodic cells are small, which can change what leaves and the damage. Such cells were tested against much larger ones with Ar, on a learned potential. Where either cell lost an atom off its top, both lost as many in about 70%. The counts of broken bonds differed by 28% of their mean. Bonds are judged by distance."], "members": [{"member": "a point 0.1 Å from the highest Si atom", "note": "It's left out, since recoils collided across the periodic cell's side. Its own record lists a doubt."}, {"member": "a point 0.1 Å from the highest atom, which is Br", "note": "One k-point couples the damage to its periodic images, so each method's value includes +0.41 eV, by which a shifted 2×2 mesh changes r²SCAN's on the same structures.", "r²SCAN": 7.02, "r²SCAN+rVV10": 6.88, "PBEsol": 5.9, "RPBE": 6.74}, {"member": "a point 0.1 Å from the middle of the widest gap between the top atoms", "note": "The impact reaches the slab's back, so the slab wasn't relaxed. Its own record lists a doubt."}, {"member": "point 1 of an evenly scattered sequence", "note": "One k-point couples the damage to its periodic images, so each method's value includes +0.09 eV, by which a shifted 2×2 mesh changes r²SCAN's on the same structures.", "r²SCAN": 6.33, "r²SCAN+rVV10": 6.41, "PBEsol": 6.01, "RPBE": 5.98}, {"member": "point 2 of an evenly scattered sequence", "note": "The impact reaches the slab's back, so the slab wasn't relaxed. Its own record lists a doubt."}], "agreement": {"margin": 0.3, "all methods": {"on_each_member's_sign": {"agree": 2, "disagree": 0}, "on_each_pair's_order": {"agree": 0, "disagree": 0, "too_close_to_tell": 1}}, "r²SCAN+rVV10 against r²SCAN": {"on_each_member's_sign": {"agree": 2, "disagree": 0}, "on_each_pair's_order": {"agree": 1, "disagree": 0}, "mean_difference": -0.03, "mean_absolute_difference_as_percent_of_the_mean_size": 1.6, "mean_absolute_difference_in_changes_between_members_as_percent_of_their_mean_size": 31.9}, "PBEsol against r²SCAN": {"on_each_member's_sign": {"agree": 2, "disagree": 0}, "on_each_pair's_order": {"agree": 0, "disagree": 0, "too_close_to_tell": 1}, "mean_difference": -0.72, "mean_absolute_difference_as_percent_of_the_mean_size": 10.8, "mean_absolute_difference_in_changes_between_members_as_percent_of_their_mean_size": 115.9}, "RPBE against r²SCAN": {"on_each_member's_sign": {"agree": 2, "disagree": 0}, "on_each_pair's_order": {"agree": 1, "disagree": 0}, "mean_difference": -0.315, "mean_absolute_difference_as_percent_of_the_mean_size": 4.7, "mean_absolute_difference_in_changes_between_members_as_percent_of_their_mean_size": 10.1}}}]}